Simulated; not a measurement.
{"material": "F-43m SiC(110) on P-43m Cu₃VS₄(110)", "family": "junctions of semiconductors and insulators", "design": {"substrate": "Cu3VS4", "film": "SiC", "fit": 1}, "method": "One abrupt interface between two stoichiometric slabs in vacuum, at 0 K, with the film strained to the substrate. Indices are on the axes of each space group's standard setting. Each crystal was relaxed beforehand in r²SCAN+rVV10 in VASP. The learned potential PET-MAD ranked its faces and endings, and with D3 chose the arrangement, and but for magnetic metals and some other magnets set the film's thinning and inner displacements and each slab's far face, which DFT holds as they are. r²SCAN+rVV10 in our DFT code (PAW, 480 eV, dipole correction) relaxed up to 6 Å on each side of the interface, and the same atoms of each slab alone, for up to three pairs of endings. The values are those of the pair with the highest work of separation less the cost of its two cuts, which is the potential's less what the bare slabs gain in DFT. Band edges are those of the unstrained bulk crystals in HSE06, plus any spin–orbit shift from r²SCAN in VASP, lined up by the atoms' potentials in each slab's middle, and followed to the interface along any field there.", "check_against_measurements": {"summary": "The valence offsets were compared with published measurements on 103 pairs, whatever face was measured, and the conduction offsets on 40, many of them derived from measured gaps. They were 0.91 and 0.93 eV off (root mean square). Half of the valence offsets were within 0.38 eV, but 19 missed by over 1 eV, and the worst by 3.9 eV. Sorted afterwards, those with a face that is said to be made neutral by a partly filled plane, or with a warning of a field, did no better than predicting no change, and those with a gap of over 6 eV were about 1.2 eV off. The work and the dipole are unchecked. About a fifth of the library was added after this comparison: most of its magnets, ordered alloys and semimetals, every crystal of over 24 atoms, and those with Pr, Nd or a noble gas.", "properties": {"valence offset": {"bar": "missed, with a mean error in a change of 0.92 eV, against a bar of 0.35 and 1.76 for predicting no change", "least_change_taken_as_resolved": "0.95 eV"}, "conduction offset": {"bar": "missed, with a mean error in a change of 0.70 eV, against a bar of 0.35 and 1.42 for predicting no change", "least_change_taken_as_resolved": "0.95 eV"}}}, "known_limit": "Our DFT code often warns that a k-mesh, which is shifted off Γ, lacks the crystal's symmetry. For 107 bulk crystals with that warning, the HSE06 gaps were within 0.1 eV of VASP's. Its effect on the slabs is untested.", "warnings": ["Nothing tests how far the two crystals would react in time, or whether this interface could be grown. Other faces, endings or oxygen contents can give very different values."], "caution": "Some of these results are doubtful; see the notes after them.", "substrate": {"formula": "Cu3VS4", "space_group": "P-43m", "lattice_lengths_A": [5.342, 5.342, 5.342], "face": "(110)", "cells_in_the_ending": 1, "outer_planes_before_relaxing": "CuS, CuVS₂ at 1.9 Å (the cut goes through a plane of Cu₂S₂, and leaves it partly filled, with CuS)", "on_the_relaxed_bare_face": "each element's outermost atom lies at a depth of 0.0 Å for S, 0.3 Å for Cu and 1.8 Å for V", "hse06_gap_eV": 2.0, "r2scan_rvv10_gap_without_spin_orbit_coupling_eV": 1.19, "spin_orbit_coupling_included": true, "bare_ionisation_energy_eV": 5.3, "bare_electron_affinity_eV": 3.3}, "film": {"formula": "SiC", "space_group": "F-43m", "lattice_lengths_A": [4.35, 4.35, 4.35], "face": "(110)", "cells_in_the_ending": 1, "outer_planes_before_relaxing": "SiC, SiC at 1.5 Å", "on_the_relaxed_bare_face": "each element's outermost atom lies at a depth of 0.0 Å for C and 0.2 Å for Si", "note": "The lattice lengths are the unstrained crystal's, and the bare levels the strained film's.", "hse06_gap_eV": 2.22, "r2scan_rvv10_gap_without_spin_orbit_coupling_eV": 1.68, "spin_orbit_coupling_included": false, "bare_ionisation_energy_eV": 6.73, "bare_electron_affinity_eV": 4.51}, "fit": "3 cells of SiC(110) on 1 of Cu₃VS₄(110), with [1-1-2] along [001], in 40.4 Å² and 120 atoms; the film is strained by +0.3% and +0.3% in the plane and +0.1% along its normal", "values": {"valence_offset_eV": -0.56, "conduction_offset_eV": -0.34, "work_of_separation_J_per_m2": 1.35, "shortest_distance_across_A": 1.97, "interface_dipole_eV": 0.87, "alignment": "staggered (type II), with the lower conduction edge in SiC and the higher valence edge in Cu₃VS₄"}, "standard_errors": {}, "definitions": {"valence_offset_eV": "The film's valence edge less the substrate's.", "conduction_offset_eV": "The film's conduction edge less the substrate's.", "work_of_separation_J_per_m2": "The energy to part the interface into two relaxed slabs, with the film still strained.", "shortest_distance_across_A": "The shortest distance between an atom of the substrate and one of the film.", "interface_dipole_eV": "How far joining raises the film's levels against the substrate's, from where a common vacuum level puts them."}, "search": ["the learned potential PET-MAD, with D3's dispersion, relaxed 32 placings, and has a work of separation of 1.40 J/m² for this one", "Cu₃VS₄ ends, before relaxing and in one cell of its face, in CuS, CuVS₂ at 1.9 Å (the cut goes through a plane of Cu₂S₂, and leaves it partly filled, with CuS)", "SiC ends, before relaxing and in one cell of its face, in SiC, SiC at 1.5 Å"], "other_endings": [], "bonding": "shortest distance across 1.97 Å (C–Cu, the film's atom first); contacts within 1.17 times their covalent radii and 0.7 Å of both atoms' shortest: C–Cu 2.5 per nm² at 1.97 Å, Si–S 2.5 per nm² at 2.25 Å, Si–Cu 2.5 per nm² at 2.55 Å", "structure": {"cell_A": [[5.342, 0.0, 0.0], [0.0, 7.555, 0.0], [0.0, 0.0, 56.0]], "symbols": "Cu S Cu V S S S Cu Cu S Cu V S S S Cu Cu S Cu V S S S Cu Cu S Cu V S S S Cu Cu S Cu V S S S Cu Cu S Cu V S S S Cu Si C Si C Si C Si C Si C Si C Si C Si C Si C Si C Si C Si C Si C Si C Si C Si C Si C Si C Si C Si C Si C Si C Si C Si C Si C Si C Si C Si C Si C Si C Si C Si C Si C Si C Si C Si C", "substrate_atoms": 48, "positions_from_the_learned_potential_A": [[2.9, 1.99, 7.76], [3.96, 0.12, 7.4], [5.34, 0.02, 9.21], [2.67, 7.54, 9.2], [1.36, 1.86, 9.29], [1.43, 5.79, 9.17], [3.94, 7.52, 11.01], [2.63, 5.66, 11.1], [2.69, 1.87, 11.13], [3.94, 3.78, 11.21], [0.0, 3.78, 13.01], [2.67, 3.78, 13.01], [1.4, 5.58, 13.01], [1.4, 1.98, 13.01], [3.95, 3.78, 14.81], [2.67, 1.89, 14.9], [2.67, 5.67, 14.9], [3.95, 0.0, 14.99], [0.0, 0.0, 16.79], [2.67, 0.0, 16.79], [1.4, 1.8, 16.79], [1.4, 5.75, 16.79], [3.95, 0.0, 18.59], [2.67, 5.67, 18.68], [2.67, 1.89, 18.68], [3.95, 3.78, 18.76], [0.0, 3.78, 20.56], [2.67, 3.78, 20.56], [1.4, 5.58, 20.56], [1.4, 1.98, 20.56], [3.95, 3.78, 22.37], [2.67, 1.89, 22.45], [2.67, 5.67, 22.45], [3.95, 0.0, 22.54], [0.01, 7.55, 24.34], [2.67, 7.55, 24.34], [1.4, 1.8, 24.35], [1.4, 5.75, 24.34], [3.95, 7.55, 26.14], [2.7, 5.65, 26.22], [2.64, 1.86, 26.26], [3.94, 3.75, 26.29], [0.06, 3.73, 28.02], [2.68, 3.76, 28.1], [1.41, 5.59, 28.1], [1.49, 1.98, 28.22], [4.06, 3.95, 29.82], [2.56, 5.6, 30.0], [0.34, 0.6, 48.37], [1.9, 1.39, 48.6], [2.83, 0.73, 47.14], [4.59, 1.38, 47.1], [0.16, 0.73, 45.53], [1.94, 1.36, 45.56], [2.83, 0.73, 44.02], [4.61, 1.36, 44.02], [0.16, 0.73, 42.48], [1.94, 1.36, 42.48], [2.83, 0.73, 40.94], [4.61, 1.36, 40.94], [0.16, 0.73, 39.41], [1.94, 1.36, 39.41], [2.83, 0.73, 37.87], [4.61, 1.36, 37.87], [0.15, 0.73, 36.33], [1.93, 1.36, 36.33], [2.83, 0.73, 34.82], [4.61, 1.36, 34.8], [0.15, 0.74, 33.21], [1.92, 1.37, 33.25], [3.02, 0.64, 31.97], [4.59, 1.37, 31.75], [3.9, 5.64, 48.37], [0.12, 6.42, 48.6], [1.05, 5.77, 47.14], [2.8, 6.41, 47.1], [3.72, 5.77, 45.53], [0.16, 6.4, 45.56], [1.05, 5.77, 44.02], [2.82, 6.4, 44.02], [3.72, 5.77, 42.48], [0.16, 6.4, 42.48], [1.05, 5.77, 40.94], [2.83, 6.4, 40.94], [3.72, 5.77, 39.41], [0.16, 6.4, 39.41], [1.05, 5.77, 37.87], [2.83, 6.4, 37.87], [3.72, 5.76, 36.33], [0.15, 6.4, 36.34], [1.04, 5.76, 34.83], [2.82, 6.39, 34.79], [3.72, 5.74, 33.24], [0.11, 6.42, 33.27], [1.16, 5.63, 32.0], [2.77, 6.43, 31.76], [2.12, 3.12, 48.37], [3.68, 3.91, 48.6], [4.61, 3.25, 47.14], [1.02, 3.9, 47.1], [1.94, 3.25, 45.53], [3.72, 3.88, 45.56], [4.61, 3.25, 44.02], [1.04, 3.88, 44.02], [1.94, 3.25, 42.48], [3.72, 3.88, 42.48], [4.61, 3.25, 40.94], [1.05, 3.88, 40.94], [1.94, 3.25, 39.41], [3.72, 3.88, 39.41], [4.61, 3.25, 37.87], [1.05, 3.88, 37.87], [1.94, 3.25, 36.33], [3.72, 3.88, 36.33], [4.62, 3.25, 34.79], [1.06, 3.88, 34.8], [1.95, 3.25, 33.23], [3.72, 3.88, 33.23], [4.73, 3.15, 31.78], [1.03, 3.9, 31.79]], "relaxed_positions_A": [[2.9, 1.99, 7.76], [3.96, 0.12, 7.4], [5.34, 0.02, 9.21], [2.67, 7.54, 9.2], [1.36, 1.86, 9.29], [1.43, 5.79, 9.17], [3.94, 7.52, 11.01], [2.63, 5.66, 11.1], [2.69, 1.87, 11.13], [3.94, 3.78, 11.21], [0.0, 3.78, 13.01], [2.67, 3.78, 13.01], [1.4, 5.58, 13.01], [1.4, 1.98, 13.01], [3.95, 3.78, 14.81], [2.67, 1.89, 14.9], [2.67, 5.67, 14.9], [3.95, 0.0, 14.99], [0.0, 0.0, 16.79], [2.67, 0.0, 16.79], [1.4, 1.8, 16.79], [1.4, 5.75, 16.79], [3.95, 0.0, 18.59], [2.67, 5.67, 18.68], [2.67, 1.89, 18.68], [3.95, 3.78, 18.76], [0.0, 3.78, 20.56], [2.67, 3.78, 20.56], [1.4, 5.58, 20.56], [1.4, 1.98, 20.56], [3.95, 3.78, 22.37], [2.67, 1.89, 22.45], [2.67, 5.67, 22.45], [3.95, 0.0, 22.54], [0.01, 7.55, 24.33], [2.68, 7.55, 24.34], [1.4, 1.79, 24.35], [1.41, 5.75, 24.35], [3.97, 7.55, 26.14], [2.72, 5.66, 26.21], [2.68, 1.87, 26.24], [3.97, 3.75, 26.26], [0.09, 3.75, 28.0], [2.73, 3.76, 28.09], [1.46, 5.59, 28.12], [1.51, 1.99, 28.18], [4.09, 3.93, 29.8], [2.68, 5.61, 29.98], [0.31, 0.61, 48.4], [1.87, 1.39, 48.63], [2.8, 0.74, 47.16], [4.56, 1.38, 47.13], [0.13, 0.74, 45.56], [1.91, 1.37, 45.58], [2.8, 0.74, 44.05], [4.58, 1.37, 44.04], [0.13, 0.74, 42.51], [1.91, 1.37, 42.51], [2.8, 0.74, 40.97], [4.58, 1.37, 40.97], [0.13, 0.74, 39.43], [1.91, 1.37, 39.43], [2.8, 0.74, 37.89], [4.58, 1.37, 37.89], [0.13, 0.74, 36.35], [1.91, 1.37, 36.35], [2.81, 0.74, 34.83], [4.59, 1.37, 34.81], [0.11, 0.74, 33.22], [1.88, 1.38, 33.27], [2.96, 0.66, 31.97], [4.56, 1.37, 31.75], [3.87, 5.64, 48.4], [0.09, 6.43, 48.63], [1.02, 5.77, 47.16], [2.78, 6.42, 47.13], [3.69, 5.77, 45.56], [0.13, 6.4, 45.58], [1.02, 5.78, 44.05], [2.8, 6.41, 44.04], [3.69, 5.77, 42.51], [0.13, 6.4, 42.51], [1.02, 5.77, 40.97], [2.8, 6.4, 40.97], [3.69, 5.77, 39.43], [0.13, 6.4, 39.43], [1.02, 5.77, 37.89], [2.8, 6.4, 37.89], [3.69, 5.77, 36.35], [0.12, 6.41, 36.35], [1.02, 5.76, 34.84], [2.8, 6.4, 34.81], [3.68, 5.76, 33.25], [0.08, 6.42, 33.28], [1.13, 5.64, 32.0], [2.73, 6.44, 31.76], [2.09, 3.13, 48.4], [3.66, 3.91, 48.63], [4.58, 3.26, 47.16], [1.0, 3.9, 47.13], [1.91, 3.25, 45.56], [3.69, 3.88, 45.58], [4.58, 3.26, 44.05], [1.02, 3.89, 44.04], [1.91, 3.26, 42.51], [3.69, 3.89, 42.51], [4.58, 3.26, 40.97], [1.02, 3.89, 40.97], [1.91, 3.26, 39.43], [3.69, 3.89, 39.43], [4.58, 3.26, 37.89], [1.02, 3.89, 37.89], [1.91, 3.26, 36.35], [3.69, 3.89, 36.35], [4.59, 3.26, 34.81], [1.03, 3.88, 34.82], [1.93, 3.26, 33.24], [3.69, 3.89, 33.24], [4.7, 3.16, 31.82], [1.01, 3.9, 31.8]], "largest_force_eV_per_A": 0.039}, "notes_on_the_results": {"warnings": ["Cu₃VS₄'s bare levels, and so the dipole, are those of its partly filled plane, and may be far from a real surface's. So may the line-up, where the crystals hardly bond.", "Alone, the slab of SiC has states deep in its gap, as a face that isn't fully reconstructed does. Its bare levels, the dipole and the work may therefore be far from a real surface's, and so may the line-up where the crystals hardly bond."]}, "run_times": ["structure search with the learned potential PET-MAD and D3 (120 atoms): 384 s on 16 vCPUs (AMD EPYC).", "r²SCAN+rVV10 potentials and edges of a bulk crystal in our DFT code, 2 runs (2 to 8 atoms): 6 to 8 s each on 16 vCPUs (AMD EPYC, Intel Xeon).", "HSE06 band edges of a bulk crystal in our DFT code, 2 runs (2 to 8 atoms): 8 to 13 s each on 16 vCPUs (AMD EPYC, Intel Xeon).", "r²SCAN+rVV10 relaxation of a slab in our DFT code, 3 runs (48 to 120 atoms): 53 to 576 s each on 16 vCPUs (AMD EPYC, Intel Xeon).", "r²SCAN+rVV10 single point of a slab in our DFT code, 3 runs (48 to 120 atoms): 32 to 186 s each on 16 vCPUs (AMD EPYC, Intel Xeon)."]}